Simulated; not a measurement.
{"material": "R-3m LiPb(11-20) on P-3m1 BaMg₂As₂(0001)", "family": "metals on semiconductors and insulators", "design": {"substrate": "BaMg2As2", "film": "LiPb", "fit": 1}, "method": "One abrupt interface between two stoichiometric slabs in vacuum, at 0 K, with the film strained to the substrate. Indices are on the axes of each space group's standard setting. Each crystal was relaxed beforehand in r²SCAN+rVV10 in VASP. The learned potential PET-MAD ranked its faces and endings, and with D3 chose the arrangement, and but for magnetic metals and some other magnets set the film's thinning and inner displacements and each slab's far face, which DFT holds as they are. r²SCAN+rVV10 in our DFT code (PAW, 480 eV, dipole correction) relaxed up to 6 Å on each side of the interface, and the same atoms of each slab alone, for up to three pairs of endings. The values are those of the pair with the highest work of separation less the cost of its two cuts, which is the potential's less what the bare slabs gain in DFT. Band edges are those of the unstrained bulk crystals in HSE06, plus any spin–orbit shift from r²SCAN in VASP, lined up by the atoms' potentials in each slab's middle, and followed to the interface along any field there.", "check_against_measurements": {"summary": "The barriers were compared with published measurements on 249 pairs, whatever face was measured and with a pair's two barriers related by its measured gap, and were 0.45 eV off for electrons and 0.53 for holes (root mean square), with the largest misses on wide gaps. Their differences between two substrates under one metal beat predicting none, though for electrons only narrowly without the gaps of over 5 eV, but those between two metals on one substrate didn't: they were 0.44 eV off against 0.38, though 70% of those measured at 0.2 eV or more had the right sign. The works were compared with those of 62 pairs, mostly from liquid drops on ceramics or glass and then raised by 28% (the median by which the solid metals' calculated surface energies exceed their liquids' measured surface tensions), and were 0.76 J/m² too high on average, most of all on nitrides, SiC and diamond, and their differences were worse than predicting none (1.04 against 0.54 J/m²). The dipole is unchecked. Where two metals' barriers were calculated to differ by 0.65 eV or more, the measured difference was typically a third of that, so a ranking of metals is the calculation's, and may not hold in real contacts. The 25 electron barriers that were calculated at 0.6 eV or less, with 1.5 eV or more for holes, were 0.5 eV too low on average. About a fifth of the library was added after this comparison: most of its magnets, ordered alloys and semimetals, every crystal of over 24 atoms, and those with Pr, Nd or a noble gas. Eleven electron barriers with those metals, seven of them Cr's, were then 0.77 eV off, or 0.43 without Cr on BN, which was 2.2 eV too low. Three more were stopped unfinished.", "properties": {"electron barrier": {"bar": "missed, with an error in a change of substrate of 0.63 eV, against a bar of 0.40 and 1.31 for predicting no change", "least_change_taken_as_resolved": "0.65 eV"}, "hole barrier": {"bar": "missed, with an error in a change of substrate of 0.80 eV, against a bar of 0.40 and 1.71 for predicting no change", "least_change_taken_as_resolved": "0.8 eV"}}, "failed": {"a barrier's change between two metals on one substrate": "an error of 0.44 eV, against a bar of 0.40 and 0.38 for predicting no change", "work of separation": "an error in a change of 1.04 J/m², against a bar of 0.45 and 0.54 for predicting no change"}}, "known_limit": "Against measurements of liquid metals on crystals with a gap, this method's works of separation did worse than predicting no change. They are those of ideal, clean faces, and can be many times the measured ones, above all on diamond, SiC and nitrides.", "warnings": ["Nothing tests how far the two crystals would react in time, or whether this interface could be grown. Other faces, endings or oxygen contents can give very different values."], "substrate": {"formula": "BaMg2As2", "space_group": "P-3m1", "lattice_lengths_A": [4.468, 4.468, 7.729], "face": "(0001)", "cells_in_the_ending": 1, "outer_planes_before_relaxing": "Mg, As at 0.8 Å, Ba at 2.9 Å", "on_the_relaxed_bare_face": "each element's outermost atom lies at a depth of 0.0 Å for Mg, 0.6 Å for As and 2.8 Å for Ba", "hse06_gap_eV": 1.57, "r2scan_rvv10_gap_without_spin_orbit_coupling_eV": 1.4, "spin_orbit_coupling_included": true, "bare_ionisation_energy_eV": 4.26, "bare_electron_affinity_eV": 2.69}, "film": {"formula": "LiPb", "space_group": "R-3m", "lattice_lengths_A": [4.973, 4.973, 6.115], "face": "(11-20)", "cells_in_the_ending": 1, "outer_planes_before_relaxing": "LiPb, LiPb at 2.5 Å", "on_the_relaxed_bare_face": "each element's outermost atom lies at a depth of 0.0 Å for Li and 0.1 Å for Pb", "note": "The lattice lengths are the unstrained crystal's, and the bare levels the strained film's.", "bare_work_function_eV": 3.75}, "fit": "8 cells of LiPb(11-20) on 8 of BaMg₂As₂(0001), with [2-201] along [5-4-10], in 138.3 Å² and 200 atoms; the film is strained by +1.8% and −3.2% in the plane and +0.9% along its normal", "values": {"electron_barrier_eV": 0.76, "hole_barrier_eV": 0.81, "work_of_separation_J_per_m2": 0.7, "shortest_distance_across_A": 2.67, "interface_dipole_eV": 0.3}, "standard_errors": {}, "definitions": {"electron_barrier_eV": "The substrate's conduction edge less the Fermi level.", "hole_barrier_eV": "The Fermi level less the substrate's valence edge.", "work_of_separation_J_per_m2": "The energy to part the interface into two relaxed slabs, with the film still strained.", "shortest_distance_across_A": "The shortest distance between an atom of the substrate and one of the film.", "interface_dipole_eV": "How far joining raises the film's levels against the substrate's, from where a common vacuum level puts them."}, "search": ["the learned potential PET-MAD, with D3's dispersion, relaxed 32 placings, and has a work of separation of 0.76 J/m² for this one", "BaMg₂As₂ ends, before relaxing and in one cell of its face, in Mg, As at 0.8 Å, Ba at 2.9 Å", "LiPb ends, before relaxing and in one cell of its face, in LiPb, LiPb at 2.5 Å"], "other_endings": [], "bonding": "shortest distance across 2.67 Å (Li–As, the film's atom first); contacts within 1.17 times their covalent radii and 0.7 Å of both atoms' shortest: Li–As 2.9 per nm² at 2.67–2.85 Å, Pb–Mg 6.5 per nm² at 2.96–3.29 Å, Li–Mg 5.1 per nm² at 2.98–3.14 Å, Pb–As 0.7 per nm² at 3.08 Å", "structure": {"cell_A": [[-2.234, 11.608, 0.0], [-11.17, -3.869, 0.0], [0.0, 0.0, 48.0]], "symbols": "Mg As Ba As Mg Mg As Ba As Mg Mg As Ba As Mg Mg As Ba As Mg Mg As Ba As Mg Mg As Ba As Mg Mg As Ba As Mg Mg As Ba As Mg Mg As Ba As Mg Mg As Ba As Mg Mg As Ba As Mg Mg As Ba As Mg Mg As Ba As Mg Mg As Ba As Mg Mg As Ba As Mg Mg As Ba As Mg Mg As Ba As Mg Mg As Ba As Mg Mg As Ba As Mg Mg As Ba As Mg Mg As Ba As Mg Mg As Ba As Mg Mg As Ba As Mg Mg As Ba As Mg Li Pb Li Pb Li Pb Li Pb Li Pb Li Pb Li Pb Li Pb Li Pb Li Pb Li Pb Li Pb Li Pb Li Pb Li Pb Li Pb Li Pb Li Pb Li Pb Li Pb Li Pb Li Pb Li Pb Li Pb Li Pb Li Pb Li Pb Li Pb Li Pb Li Pb Li Pb Li Pb Li Pb Li Pb Li Pb Li Pb Li Pb Li Pb Li Pb Li Pb", "substrate_atoms": 120, "positions_from_the_learned_potential_A": [[-6.71, 1.29, 7.13], [-8.94, 2.58, 7.71], [-8.93, 0.0, 9.9], [-6.7, 1.29, 12.01], [-8.94, 2.58, 12.81], [-6.7, 1.29, 14.71], [-8.94, 2.58, 15.5], [-8.94, 0.0, 17.62], [-6.7, 1.29, 19.74], [-8.94, 2.58, 20.54], [-6.7, 1.29, 22.44], [-8.94, 2.58, 23.23], [-8.95, 0.0, 25.36], [-6.66, 1.26, 27.49], [-8.91, 2.48, 28.23], [-8.94, 5.16, 7.13], [-11.17, 6.45, 7.71], [-11.17, 3.87, 9.9], [-8.94, 5.16, 12.01], [-11.17, 6.45, 12.81], [-8.94, 5.16, 14.71], [-11.17, 6.45, 15.5], [-11.17, 3.87, 17.62], [-8.94, 5.16, 19.74], [-11.17, 6.45, 20.54], [-8.94, 5.16, 22.44], [-11.17, 6.45, 23.23], [-11.16, 3.88, 25.34], [-8.96, 5.11, 27.57], [-11.14, 6.5, 28.3], [-2.24, 1.29, 7.13], [-4.47, 2.58, 7.71], [-4.47, 0.0, 9.9], [-2.23, 1.29, 12.01], [-4.47, 2.58, 12.81], [-2.23, 1.29, 14.71], [-4.47, 2.58, 15.5], [-4.47, 0.0, 17.62], [-2.23, 1.29, 19.74], [-4.47, 2.58, 20.54], [-2.23, 1.29, 22.44], [-4.47, 2.58, 23.23], [-4.47, -0.02, 25.3], [-2.25, 1.28, 27.38], [-4.46, 2.62, 28.17], [-4.47, 5.16, 7.13], [-6.71, 6.45, 7.71], [-6.7, 3.87, 9.9], [-4.47, 5.16, 12.01], [-6.7, 6.45, 12.81], [-4.47, 5.16, 14.71], [-6.7, 6.45, 15.5], [-6.7, 3.87, 17.62], [-4.47, 5.16, 19.74], [-6.7, 6.45, 20.54], [-4.47, 5.16, 22.44], [-6.7, 6.45, 23.23], [-6.71, 3.86, 25.33], [-4.47, 5.15, 27.41], [-6.68, 6.36, 28.22], [-6.71, 9.03, 7.13], [-6.71, -1.29, 7.71], [-8.93, 7.74, 9.9], [-6.7, 9.03, 12.01], [-6.7, -1.29, 12.81], [-6.7, 9.03, 14.71], [-6.7, -1.29, 15.5], [-8.94, 7.74, 17.62], [-6.7, 9.03, 19.74], [-6.7, -1.29, 20.54], [-6.7, 9.03, 22.44], [-6.7, -1.29, 23.23], [-8.94, 7.73, 25.36], [-6.65, 8.94, 27.5], [-6.6, -1.33, 28.16], [-8.94, -2.58, 7.13], [-11.17, -1.29, 7.71], [-11.17, -3.86, 9.9], [-8.94, -2.58, 12.01], [-11.17, -1.29, 12.81], [-8.94, -2.58, 14.71], [-11.17, -1.29, 15.5], [0.0, 0.0, 17.62], [-8.94, -2.58, 19.74], [-11.17, -1.29, 20.54], [-8.94, -2.58, 22.44], [-11.17, -1.29, 23.23], [-11.14, -3.85, 25.33], [-8.96, -2.5, 27.66], [-11.28, -1.22, 28.24], [-11.17, 1.29, 7.13], [-2.24, 6.45, 7.71], [-2.23, 3.87, 9.9], [-11.17, 1.29, 12.01], [-2.23, 6.45, 12.81], [-11.17, 1.29, 14.71], [-2.23, 6.45, 15.5], [-2.23, 3.87, 17.62], [-11.17, 1.29, 19.74], [-2.23, 6.45, 20.54], [-11.17, 1.29, 22.44], [-2.23, 6.45, 23.23], [-2.24, 3.89, 25.3], [-11.23, 1.34, 27.5], [-2.31, 6.5, 28.15], [-2.24, 9.03, 7.13], [-4.47, 10.32, 7.71], [-4.47, 7.74, 9.9], [-2.23, 9.03, 12.01], [-4.47, 10.32, 12.81], [-2.23, 9.03, 14.71], [-4.47, 10.32, 15.5], [-4.47, 7.74, 17.62], [-2.23, 9.03, 19.74], [-4.47, 10.32, 20.54], [-2.23, 9.03, 22.44], [-4.47, 10.32, 23.23], [-4.47, 7.73, 25.31], [-2.22, 9.09, 27.48], [-4.48, 10.31, 28.15], [-12.05, 2.15, 40.87], [-8.98, 1.67, 40.86], [-10.24, 0.46, 38.32], [-10.8, 3.36, 38.41], [-12.05, 2.14, 35.87], [-8.98, 1.66, 35.87], [-10.22, 0.44, 33.38], [-10.79, 3.34, 33.15], [-11.49, 1.75, 30.12], [-8.83, 1.85, 31.14], [-10.93, -3.66, 40.87], [-10.1, 7.47, 40.86], [-11.36, 6.26, 38.32], [-9.69, -2.44, 38.41], [-10.93, -3.66, 35.87], [-10.1, 7.46, 35.87], [-11.43, 6.21, 33.36], [-9.7, -2.48, 33.23], [-13.25, 7.67, 30.79], [-9.98, 7.6, 31.0], [-9.54, 4.57, 40.87], [-6.47, 4.08, 40.86], [-7.73, 2.88, 38.32], [-8.29, 5.78, 38.41], [-9.54, 4.56, 35.87], [-6.47, 4.08, 35.87], [-7.73, 2.95, 33.5], [-8.41, 5.76, 33.32], [-9.32, 4.82, 30.21], [-6.42, 4.09, 30.78], [-8.42, -1.24, 40.87], [-5.35, -1.72, 40.86], [-8.85, 8.68, 38.32], [-7.17, -0.03, 38.41], [-8.42, -1.24, 35.87], [-5.35, -1.73, 35.87], [-8.77, 8.7, 33.47], [-7.18, 0.0, 33.2], [-8.82, -1.29, 30.2], [-5.53, -1.65, 30.91], [-7.03, 6.98, 40.87], [-3.96, 6.5, 40.86], [-5.22, 5.3, 38.32], [-5.78, 8.2, 38.41], [-7.02, 6.98, 35.87], [-3.95, 6.5, 35.87], [-5.25, 5.29, 33.36], [-5.68, 8.18, 33.56], [-6.93, 7.12, 31.25], [-3.95, 6.42, 30.82], [-3.4, 3.6, 40.87], [-11.49, -0.75, 40.86], [-1.59, 1.91, 38.32], [-2.15, 4.81, 38.41], [-3.39, 3.59, 35.87], [-11.49, -0.76, 35.87], [-1.79, 1.91, 33.44], [-2.11, 4.88, 33.3], [-3.46, 3.52, 31.07], [-11.63, -0.98, 31.16], [-5.91, 1.18, 40.87], [-2.84, 0.7, 40.86], [-4.1, -0.51, 38.32], [-4.66, 2.39, 38.41], [-5.91, 1.17, 35.87], [-2.84, 0.69, 35.87], [-4.11, -0.51, 33.34], [-4.82, 2.39, 33.39], [-6.14, 1.12, 30.12], [-2.81, 0.79, 30.35], [-4.51, 9.4, 40.87], [-12.61, 5.05, 40.86], [-2.7, 7.71, 38.32], [-3.26, 10.61, 38.41], [-4.51, 9.4, 35.87], [-12.61, 5.04, 35.87], [-2.65, 7.76, 33.39], [-3.25, 10.65, 33.49], [-4.56, 9.42, 31.16], [-12.73, 4.71, 30.52]], "relaxed_positions_A": [[-6.71, 1.29, 7.13], [-8.94, 2.58, 7.71], [-8.93, 0.0, 9.9], [-6.7, 1.29, 12.01], [-8.94, 2.58, 12.81], [-6.7, 1.29, 14.71], [-8.94, 2.58, 15.5], [-8.94, 0.0, 17.62], [-6.7, 1.29, 19.74], [-8.94, 2.58, 20.54], [-6.7, 1.29, 22.44], [-8.94, 2.58, 23.23], [-8.95, 0.01, 25.38], [-6.65, 1.25, 27.48], [-8.91, 2.49, 28.23], [-8.94, 5.16, 7.13], [-11.17, 6.45, 7.71], [-11.17, 3.87, 9.9], [-8.94, 5.16, 12.01], [-11.17, 6.45, 12.81], [-8.94, 5.16, 14.71], [-11.17, 6.45, 15.5], [-11.17, 3.87, 17.62], [-8.94, 5.16, 19.74], [-11.17, 6.45, 20.54], [-8.94, 5.16, 22.44], [-11.17, 6.45, 23.23], [-11.16, 3.89, 25.36], [-8.94, 5.12, 27.59], [-11.14, 6.51, 28.32], [-2.24, 1.29, 7.13], [-4.47, 2.58, 7.71], [-4.47, 0.0, 9.9], [-2.23, 1.29, 12.01], [-4.47, 2.58, 12.81], [-2.23, 1.29, 14.71], [-4.47, 2.58, 15.5], [-4.47, 0.0, 17.62], [-2.23, 1.29, 19.74], [-4.47, 2.58, 20.54], [-2.23, 1.29, 22.44], [-4.47, 2.58, 23.23], [-4.47, -0.03, 25.32], [-2.25, 1.28, 27.38], [-4.46, 2.62, 28.15], [-4.47, 5.16, 7.13], [-6.71, 6.45, 7.71], [-6.7, 3.87, 9.9], [-4.47, 5.16, 12.01], [-6.7, 6.45, 12.81], [-4.47, 5.16, 14.71], [-6.7, 6.45, 15.5], [-6.7, 3.87, 17.62], [-4.47, 5.16, 19.74], [-6.7, 6.45, 20.54], [-4.47, 5.16, 22.44], [-6.7, 6.45, 23.23], [-6.71, 3.86, 25.35], [-4.45, 5.14, 27.37], [-6.63, 6.37, 28.22], [-6.71, 9.03, 7.13], [-6.71, -1.29, 7.71], [-8.93, 7.74, 9.9], [-6.7, 9.03, 12.01], [-6.7, -1.29, 12.81], [-6.7, 9.03, 14.71], [-6.7, -1.29, 15.5], [-8.94, 7.74, 17.62], [-6.7, 9.03, 19.74], [-6.7, -1.29, 20.54], [-6.7, 9.03, 22.44], [-6.7, -1.29, 23.23], [-8.93, 7.72, 25.39], [-6.65, 8.94, 27.47], [-6.59, -1.34, 28.18], [-8.94, -2.58, 7.13], [-11.17, -1.29, 7.71], [-11.17, -3.86, 9.9], [-8.94, -2.58, 12.01], [-11.17, -1.29, 12.81], [-8.94, -2.58, 14.71], [-11.17, -1.29, 15.5], [0.0, 0.0, 17.62], [-8.94, -2.58, 19.74], [-11.17, -1.29, 20.54], [-8.94, -2.58, 22.44], [-11.17, -1.29, 23.23], [-11.13, -3.84, 25.35], [-8.96, -2.49, 27.65], [-11.28, -1.21, 28.24], [-11.17, 1.29, 7.13], [-2.24, 6.45, 7.71], [-2.23, 3.87, 9.9], [-11.17, 1.29, 12.01], [-2.23, 6.45, 12.81], [-11.17, 1.29, 14.71], [-2.23, 6.45, 15.5], [-2.23, 3.87, 17.62], [-11.17, 1.29, 19.74], [-2.23, 6.45, 20.54], [-11.17, 1.29, 22.44], [-2.23, 6.45, 23.23], [-2.23, 3.88, 25.32], [-11.23, 1.35, 27.48], [-2.32, 6.51, 28.15], [-2.24, 9.03, 7.13], [-4.47, 10.32, 7.71], [-4.47, 7.74, 9.9], [-2.23, 9.03, 12.01], [-4.47, 10.32, 12.81], [-2.23, 9.03, 14.71], [-4.47, 10.32, 15.5], [-4.47, 7.74, 17.62], [-2.23, 9.03, 19.74], [-4.47, 10.32, 20.54], [-2.23, 9.03, 22.44], [-4.47, 10.32, 23.23], [-4.46, 7.73, 25.32], [-2.21, 9.1, 27.47], [-4.47, 10.31, 28.14], [-12.06, 2.14, 40.9], [-8.99, 1.66, 40.9], [-10.25, 0.45, 38.36], [-10.81, 3.35, 38.45], [-12.06, 2.13, 35.9], [-8.99, 1.65, 35.9], [-10.22, 0.44, 33.41], [-10.79, 3.33, 33.13], [-11.46, 1.7, 30.11], [-8.82, 1.82, 31.14], [-10.94, -3.66, 40.9], [-10.11, 7.46, 40.9], [-11.37, 6.26, 38.36], [-9.7, -2.45, 38.45], [-10.94, -3.67, 35.9], [-10.1, 7.45, 35.9], [-11.42, 6.21, 33.4], [-9.7, -2.48, 33.24], [-13.26, 7.7, 30.79], [-10.0, 7.59, 31.04], [-9.55, 4.56, 40.9], [-6.48, 4.08, 40.9], [-7.74, 2.87, 38.36], [-8.3, 5.77, 38.45], [-9.55, 4.55, 35.9], [-6.47, 4.07, 35.9], [-7.76, 2.92, 33.55], [-8.4, 5.72, 33.29], [-9.32, 4.83, 30.23], [-6.46, 4.05, 30.86], [-8.43, -1.25, 40.9], [-5.36, -1.73, 40.9], [-8.86, 8.67, 38.36], [-7.18, -0.03, 38.45], [-8.43, -1.25, 35.9], [-5.36, -1.74, 35.9], [-8.79, 8.68, 33.51], [-7.18, -0.02, 33.23], [-8.84, -1.29, 30.22], [-5.54, -1.67, 30.96], [-7.03, 6.98, 40.9], [-3.96, 6.49, 40.9], [-5.22, 5.29, 38.36], [-5.79, 8.19, 38.45], [-7.03, 6.97, 35.9], [-3.96, 6.49, 35.9], [-5.26, 5.27, 33.42], [-5.7, 8.17, 33.56], [-6.96, 7.1, 31.25], [-3.98, 6.48, 30.89], [-3.4, 3.59, 40.9], [-11.5, -0.76, 40.9], [-1.59, 1.9, 38.36], [-2.16, 4.8, 38.45], [-3.4, 3.59, 35.9], [-11.5, -0.77, 35.9], [-1.81, 1.93, 33.48], [-2.12, 4.88, 33.27], [-3.49, 3.54, 31.08], [-11.66, -0.99, 31.16], [-5.92, 1.17, 40.9], [-2.85, 0.69, 40.9], [-4.11, -0.52, 38.36], [-4.67, 2.38, 38.45], [-5.92, 1.17, 35.9], [-2.84, 0.68, 35.9], [-4.13, -0.51, 33.4], [-4.83, 2.37, 33.38], [-6.15, 1.11, 30.12], [-2.86, 0.8, 30.37], [-4.52, 9.4, 40.9], [-12.62, 5.04, 40.9], [-2.71, 7.71, 38.36], [-3.27, 10.61, 38.45], [-4.52, 9.39, 35.9], [-12.62, 5.04, 35.9], [-2.66, 7.77, 33.43], [-3.25, 10.68, 33.47], [-4.58, 9.45, 31.18], [-12.71, 4.71, 30.58]], "largest_force_eV_per_A": 0.052}, "run_times": ["structure search with the learned potential PET-MAD and D3 (200 atoms): 252 s on 16 vCPUs (AMD EPYC).", "r²SCAN+rVV10 potentials and edges of a bulk crystal in our DFT code (5 atoms): 4 s on 16 vCPUs (AMD EPYC).", "HSE06 band edges of a bulk crystal in our DFT code (5 atoms): 6 s on 16 vCPUs (AMD EPYC).", "r²SCAN+rVV10 relaxation of a slab in our DFT code, 3 runs (80 to 200 atoms): 86 to 558 s each on 16 vCPUs (Intel Xeon).", "r²SCAN+rVV10 single point of a slab in our DFT code (200 atoms): 420 s on 60 vCPUs (Intel Xeon).", "r²SCAN+rVV10 single point of a slab in our DFT code, 2 runs (80 to 120 atoms): 145 to 368 s each on 16 vCPUs (Intel Xeon)."]}